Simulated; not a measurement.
{"series": "Thermal ALD from Rh(CH2CHCHCH2)Cp and O3", "what_changes": "the film or its face", "about": "These values are gathered from the members' own records, and the series may have further members that aren't given here. A pair of members is compared in the methods that have both. The methods disagree on it if two put it in opposite orders, each by more than any stated margin, and it's otherwise too close to tell if one is within that margin. Signs are counted likewise. A percentage is null where the mean size is within the margin. Agreement between methods doesn't show that they're right.", "quantities": [{"quantity": "the lowest temperature at which the film grows, limited or not, in K", "methods_and_checks": ["Our own mean-field simulations of thermal ALD on one face of the film, every 25 °C from 50 to 650 °C, with rate constants from plane-wave DFT: rev-vdW-DF2's structures and vibrations, and each functional's single points. Doses are 10 Pa of the precursor for 2 s and 100 Pa of each co-reactant for 10 s. optB88-vdW is close kin to rev-vdW-DF2, and RPBE has no dispersion, which can give a molecule a false barrier to landing. The model has only the film's own surface and buries free carbon only where a quantity says so, so it can miss the decomposition that ends a real window. It assumes that by-products never return, so that an uphill cycle can run, that a dose of Si or B limits itself, and that just one layer of a compound film can react in a cycle, and mixes freely. It also assumes that H and a co-reactant's own species don't crowd the precursor's, though in DFT's layers they do. Many windows rest on that, so a note gives rev-vdW-DF2's value with shared crowding where it differs. Each cycle has its own list of steps, whose choice can change a carbon-bearing precursor's growth hundreds of times, and decide whether there is any. A full layer can jam, since a step's products need their whole size in it, which can give a false lack of growth. Growth can be very sensitive to those sizes: making one residue 7% smaller cut one cycle's a hundredfold, and giving fragments that differ only in H their own sizes, in place of one, moved some onsets by over 200 K, in several functionals alike. Growth counts as the film's where it's near its composition, the precursor doesn't go on depositing with its residues, and no one foreign solid stays favoured, with over one atom a nm² of its foreign elements on the face, through all the doses (in unlimited growth, the precursor's) of the last cycle, or of most of the last ones where they swing. One usually is after some dose, so a real film may be impure. Growth doesn't count as self-limited where a longer dose of the precursor, or of a co-reactant with Al or Zn, was found to raise the deposit steeply, to several layers. All four functionals put every checked deposition from a halide, a carbonyl or RuO4 too far uphill, by about half of its enthalpy's mean size, so a lack of growth, or etching, may be false even where they agree. This model missed our pass mark against published processes (70% of each outcome right, and temperatures within 50 K, better than guessing their median and 75% in order). So did an earlier version, whose cases guided its changes. It ran at its own doses, on flat faces, and is fitted to no case, but wasn't built blind to any. Growth counted, self-limited or not, at any temperature that the paper tried, unless one foreign solid stayed favoured. The figures are rev-vdW-DF2's. Its new cases are too few for a pass. Of 6 processes that grew the metal, it grew it in 3, but all of those are just old cases with one more dose. In 6 that grew an oxide or a nitride, it grew no metal, but nothing else either. For 7 precursors, its temperatures of decomposition were a mean 219 K from the published ones (42% of the absolute temperature; +162 K with its sign), or 120 K (23%; +40 K) if their carbon can become graphite, against 85 K for guessing their median. Many of the published ones are only upper bounds, and one is disputed. On the old cases, which are no test of the changes, it grew the metal in 19 of the 24 that did (RPBE in 4, and rev-vdW-DF2 in 2 if every adsorbate crowds every other), and wrongly in 3 of the 11 that didn't. It was off by 78 K (16%; +58 K) in 18 lowest reported temperatures of growth, against 47 K for guessing, and by 267 K (50%; +255 K) in 8 of decomposition, or 126 K (24%; +37 K) with graphite, against 86 K. Temperatures outside 50 to 650 °C count as those ends, and without graphite 9 of the 15 precursors didn't decompose below 650 °C. Most of the processes that grew the metal burn the ligands of Ru, Rh or Ir, and none confirms the model's growth from a chloride, or of a silicide or an aluminide. The model also missed our pass mark on published processes for Co, Cu, Ni, Pt, W and four nitrides, with no silicide or aluminide among them. They were listed beforehand, but the model was then changed after runs on closely related cycles, and a few weren't calculated. In rev-vdW-DF2 it grew the metal in 13 of 15 that did (7 if every adsorbate crowds every other, and 4 in RPBE), though two of those were only a Cu precursor's own decomposition. The count stayed at 13 until more of nitrogen's steps were added, which made it 14, but that came after these results had been seen, so the gain is no test. It grew the metal in just 2 of 12 more that had been set aside as poorer tests. It grew a conducting nitride in 2 of 10 that did, and only from 450 °C. Of 28 that gave an oxide, another nitride or nothing, it wrongly grew the conductor in 11 (4 with that crowding), and nothing in 14. With O₂ or O₃ as the only co-reactant, all 12 processes of Co, Cu, Ni and W really gave oxides, but it gave the metal in 7. It was off by a mean 122 K (23% of the absolute temperature; +89 K with its sign) in 11 lowest reported temperatures of growth, most of all on the nitrides, against 79 K for guessing their median. In 11 temperatures of decomposition, many only bounds and none on Cu or Ni, it was off by 264 K (51%; +264 K), or 135 K (26%; +84 K) with graphite, against 66 K. Those figures count as 650 °C the 2 that didn't grow below that, and the 7 that didn't decompose (1 with graphite)."], "members": [{"member": "Rh(100)", "note": "With shared crowding, 548 K. The cycles already deposit from 448 K in optB88-vdW (solid RhO2), and only the favouring of that solid keeps this from counting. How much of it would form wasn't calculated. At 300 °C rev-vdW-DF2 favours solid C after Rh(CH2CHCHCH2)Cp, by 0.98 eV an atom; and RhO2 after O3, by 0.44 eV an atom. The model keeps such atoms on top, for another dose to remove, so a real film may be less pure, or that solid. As the precursor lands, a ligand already lets go of much of its hold on the metal, so its binding includes that, and its first barriers aren't those of the whole molecule. Whether a search finds such a form is partly chance, and can make similar precursors' binding differ by over 2 eV. The precursor's carbon has no sink in the model's main runs, so any that stays shuts the face, and limits the growth by assumption. A lack of deposition by the precursor alone, or a window's upper end, is therefore no sign that it's stable. In the other limit, if its carbon can also become graphite with no barrier, which may be too easy, the precursor alone first goes on depositing at 275 °C in rev-vdW-DF2. Only bare C atoms and chains become graphite, so any other fragments can jam the face, and delay that by over 100 K. RhO2 leaves as fast as its vapour pressure in the model allows at 350 to 450 °C in RPBE. That rate is an upper bound, and the pressure can be several powers of ten off, so any etching, onset or end of growth there is unsure. At 175 °C in rev-vdW-DF2 the cycles don't settle, but swing, and their mean is given. Such swings need the model's uniform layer, and may not be real. Up to 400 °C the film is etched as RhO2 in only some functionals (400 °C in RPBE), so that may be their error. At 400 °C that gas's vapour pressure is about 1e-16 Pa in rev-vdW-DF2, 1e-21 Pa in r²SCAN+rVV10, 1e-17 Pa in optB88-vdW and 1e-4 Pa in RPBE. Near or below the simulated amounts of O*, DFT's layers rebuild the face or react, so their saturation is unsure, and a real face may go on reacting.", "rev-vdW-DF2": 448.0, "r²SCAN+rVV10": 448.0, "optB88-vdW": 473.0, "RPBE": 448.0}, {"member": "Rh(111)", "note": "With shared crowding, 773 K. The cycles already deposit from 423 K in r²SCAN+rVV10 (solid Rh2O3), and only the favouring of that solid keeps this from counting. How much of it would form wasn't calculated. At 275 °C rev-vdW-DF2 favours solid C after Rh(CH2CHCHCH2)Cp, by 0.90 eV an atom; and RhO2 after O3, by 1.21 eV an atom. The model keeps such atoms on top, for another dose to remove, so a real film may be less pure, or that solid. As the precursor lands, a ligand already lets go of much of its hold on the metal, so its binding includes that, and its first barriers aren't those of the whole molecule. Whether a search finds such a form is partly chance, and can make similar precursors' binding differ by over 2 eV. The precursor's carbon has no sink in the model's main runs, so any that stays shuts the face, and limits the growth by assumption. A lack of deposition by the precursor alone, or a window's upper end, is therefore no sign that it's stable. In the other limit, if its carbon can also become graphite with no barrier, which may be too easy, the precursor alone first goes on depositing at 450 °C in rev-vdW-DF2. Only bare C atoms and chains become graphite, so any other fragments can jam the face, and delay that by over 100 K.", "rev-vdW-DF2": 398.0, "r²SCAN+rVV10": 448.0, "optB88-vdW": 473.0, "RPBE": 423.0}, {"member": "Rh(211)", "note": "With shared crowding, 648 K. The cycles already deposit from 623 K in r²SCAN+rVV10 (solid Rh2O3), and only the favouring of that solid keeps this from counting. How much of it would form wasn't calculated. At 350 °C rev-vdW-DF2 favours solid C after Rh(CH2CHCHCH2)Cp, by 0.60 eV an atom; and RhO2 after O3, by 0.93 eV an atom. The model keeps such atoms on top, for another dose to remove, so a real film may be less pure, or that solid. In the model all sites are alike, and each fragment and top has the best place that was found, so on this face every site can act as the step's edge, and the terraces have no paths of their own. As the precursor lands, a ligand already lets go of much of its hold on the metal, so its binding includes that, and its first barriers aren't those of the whole molecule. Whether a search finds such a form is partly chance, and can make similar precursors' binding differ by over 2 eV. The precursor's carbon has no sink in the model's main runs, so any that stays shuts the face, and limits the growth by assumption. A lack of deposition by the precursor alone, or a window's upper end, is therefore no sign that it's stable. In the other limit, if its carbon can also become graphite with no barrier, which may be too easy, the precursor alone first goes on depositing at 325 °C in rev-vdW-DF2. Only bare C atoms and chains become graphite, so any other fragments can jam the face, and delay that by over 100 K. RhO2 leaves as fast as its vapour pressure in the model allows at 375 to 650 °C in RPBE. That rate is an upper bound, and the pressure can be several powers of ten off, so any etching, onset or end of growth there is unsure. In rev-vdW-DF2 at 50 to 125 and 325 to 650 °C the cycles leave over 1.5 units of adsorbed oxide on each nm². It's crowded by its footprint, a rough rule on which the growth can depend strongly. Near or below the simulated amounts of O*, DFT's layers rebuild the face or react, so their saturation is unsure, and a real face may go on reacting.", "rev-vdW-DF2": 548.0, "r²SCAN+rVV10": 673.0, "optB88-vdW": 498.0, "RPBE": 523.0}], "agreement": {"margin": 25.0, "all methods but RPBE": {"on_each_member's_sign": {"agree": 3, "disagree": 0}, "on_each_pair's_order": {"agree": 0, "disagree": 0, "too_close_to_tell": 3}}, "all methods": {"on_each_member's_sign": {"agree": 3, "disagree": 0}, "on_each_pair's_order": {"agree": 0, "disagree": 0, "too_close_to_tell": 3}}, "r²SCAN+rVV10 against rev-vdW-DF2": {"on_each_member's_sign": {"agree": 3, "disagree": 0}, "on_each_pair's_order": {"agree": 2, "disagree": 0, "too_close_to_tell": 1}, "mean_difference": 58.3, "mean_absolute_difference_as_percent_of_the_mean_size": 12.6, "mean_absolute_difference_in_changes_between_members_as_percent_of_their_mean_size": 83.3}, "optB88-vdW against rev-vdW-DF2": {"on_each_member's_sign": {"agree": 3, "disagree": 0}, "on_each_pair's_order": {"agree": 0, "disagree": 0, "too_close_to_tell": 3}, "mean_difference": 16.7, "mean_absolute_difference_as_percent_of_the_mean_size": 10.8, "mean_absolute_difference_in_changes_between_members_as_percent_of_their_mean_size": 83.3}, "RPBE against rev-vdW-DF2": {"on_each_member's_sign": {"agree": 3, "disagree": 0}, "on_each_pair's_order": {"agree": 2, "disagree": 0, "too_close_to_tell": 1}, "mean_difference": 0.0, "mean_absolute_difference_as_percent_of_the_mean_size": 3.6, "mean_absolute_difference_in_changes_between_members_as_percent_of_their_mean_size": 33.3}}}, {"quantity": "the lowest temperature at which one dose of the precursor by itself leaves a C atom a nm² in broken ligands, in K", "methods_and_checks": ["Our own mean-field simulations of thermal ALD on one face of the film, every 25 °C from 50 to 650 °C, with rate constants from plane-wave DFT: rev-vdW-DF2's structures and vibrations, and each functional's single points. Doses are 10 Pa of the precursor for 2 s and 100 Pa of each co-reactant for 10 s. optB88-vdW is close kin to rev-vdW-DF2, and RPBE has no dispersion, which can give a molecule a false barrier to landing. The model has only the film's own surface and buries free carbon only where a quantity says so, so it can miss the decomposition that ends a real window. It assumes that by-products never return, so that an uphill cycle can run, that a dose of Si or B limits itself, and that just one layer of a compound film can react in a cycle, and mixes freely. It also assumes that H and a co-reactant's own species don't crowd the precursor's, though in DFT's layers they do. Many windows rest on that, so a note gives rev-vdW-DF2's value with shared crowding where it differs. Each cycle has its own list of steps, whose choice can change a carbon-bearing precursor's growth hundreds of times, and decide whether there is any. A full layer can jam, since a step's products need their whole size in it, which can give a false lack of growth. Growth can be very sensitive to those sizes: making one residue 7% smaller cut one cycle's a hundredfold, and giving fragments that differ only in H their own sizes, in place of one, moved some onsets by over 200 K, in several functionals alike. Growth counts as the film's where it's near its composition, the precursor doesn't go on depositing with its residues, and no one foreign solid stays favoured, with over one atom a nm² of its foreign elements on the face, through all the doses (in unlimited growth, the precursor's) of the last cycle, or of most of the last ones where they swing. One usually is after some dose, so a real film may be impure. Growth doesn't count as self-limited where a longer dose of the precursor, or of a co-reactant with Al or Zn, was found to raise the deposit steeply, to several layers. All four functionals put every checked deposition from a halide, a carbonyl or RuO4 too far uphill, by about half of its enthalpy's mean size, so a lack of growth, or etching, may be false even where they agree. This model missed our pass mark against published processes (70% of each outcome right, and temperatures within 50 K, better than guessing their median and 75% in order). So did an earlier version, whose cases guided its changes. It ran at its own doses, on flat faces, and is fitted to no case, but wasn't built blind to any. Growth counted, self-limited or not, at any temperature that the paper tried, unless one foreign solid stayed favoured. The figures are rev-vdW-DF2's. Its new cases are too few for a pass. Of 6 processes that grew the metal, it grew it in 3, but all of those are just old cases with one more dose. In 6 that grew an oxide or a nitride, it grew no metal, but nothing else either. For 7 precursors, its temperatures of decomposition were a mean 219 K from the published ones (42% of the absolute temperature; +162 K with its sign), or 120 K (23%; +40 K) if their carbon can become graphite, against 85 K for guessing their median. Many of the published ones are only upper bounds, and one is disputed. On the old cases, which are no test of the changes, it grew the metal in 19 of the 24 that did (RPBE in 4, and rev-vdW-DF2 in 2 if every adsorbate crowds every other), and wrongly in 3 of the 11 that didn't. It was off by 78 K (16%; +58 K) in 18 lowest reported temperatures of growth, against 47 K for guessing, and by 267 K (50%; +255 K) in 8 of decomposition, or 126 K (24%; +37 K) with graphite, against 86 K. Temperatures outside 50 to 650 °C count as those ends, and without graphite 9 of the 15 precursors didn't decompose below 650 °C. Most of the processes that grew the metal burn the ligands of Ru, Rh or Ir, and none confirms the model's growth from a chloride, or of a silicide or an aluminide. The model also missed our pass mark on published processes for Co, Cu, Ni, Pt, W and four nitrides, with no silicide or aluminide among them. They were listed beforehand, but the model was then changed after runs on closely related cycles, and a few weren't calculated. In rev-vdW-DF2 it grew the metal in 13 of 15 that did (7 if every adsorbate crowds every other, and 4 in RPBE), though two of those were only a Cu precursor's own decomposition. The count stayed at 13 until more of nitrogen's steps were added, which made it 14, but that came after these results had been seen, so the gain is no test. It grew the metal in just 2 of 12 more that had been set aside as poorer tests. It grew a conducting nitride in 2 of 10 that did, and only from 450 °C. Of 28 that gave an oxide, another nitride or nothing, it wrongly grew the conductor in 11 (4 with that crowding), and nothing in 14. With O₂ or O₃ as the only co-reactant, all 12 processes of Co, Cu, Ni and W really gave oxides, but it gave the metal in 7. It was off by a mean 122 K (23% of the absolute temperature; +89 K with its sign) in 11 lowest reported temperatures of growth, most of all on the nitrides, against 79 K for guessing their median. In 11 temperatures of decomposition, many only bounds and none on Cu or Ni, it was off by 264 K (51%; +264 K), or 135 K (26%; +84 K) with graphite, against 66 K. Those figures count as 650 °C the 2 that didn't grow below that, and the 7 that didn't decompose (1 with graphite)."], "members": [{"member": "Rh(100)", "note": "Perhaps lower in rev-vdW-DF2, r²SCAN+rVV10, optB88-vdW and RPBE. As the precursor lands, a ligand already lets go of much of its hold on the metal, so its binding includes that, and its first barriers aren't those of the whole molecule. Whether a search finds such a form is partly chance, and can make similar precursors' binding differ by over 2 eV. The precursor's carbon has no sink in the model's main runs, so any that stays shuts the face, and limits the growth by assumption. A lack of deposition by the precursor alone, or a window's upper end, is therefore no sign that it's stable. In the other limit, if its carbon can also become graphite with no barrier, which may be too easy, the precursor alone first goes on depositing at 275 °C in rev-vdW-DF2. Only bare C atoms and chains become graphite, so any other fragments can jam the face, and delay that by over 100 K.", "rev-vdW-DF2": 323.0, "r²SCAN+rVV10": 323.0, "optB88-vdW": 323.0, "RPBE": 323.0}, {"member": "Rh(111)", "note": "Perhaps lower in rev-vdW-DF2, r²SCAN+rVV10, optB88-vdW and RPBE. As the precursor lands, a ligand already lets go of much of its hold on the metal, so its binding includes that, and its first barriers aren't those of the whole molecule. Whether a search finds such a form is partly chance, and can make similar precursors' binding differ by over 2 eV. The precursor's carbon has no sink in the model's main runs, so any that stays shuts the face, and limits the growth by assumption. A lack of deposition by the precursor alone, or a window's upper end, is therefore no sign that it's stable. In the other limit, if its carbon can also become graphite with no barrier, which may be too easy, the precursor alone first goes on depositing at 450 °C in rev-vdW-DF2. Only bare C atoms and chains become graphite, so any other fragments can jam the face, and delay that by over 100 K.", "rev-vdW-DF2": 323.0, "r²SCAN+rVV10": 323.0, "optB88-vdW": 323.0, "RPBE": 323.0}, {"member": "Rh(211)", "note": "Perhaps lower in rev-vdW-DF2, r²SCAN+rVV10 and optB88-vdW. In the model all sites are alike, and each fragment and top has the best place that was found, so on this face every site can act as the step's edge, and the terraces have no paths of their own. As the precursor lands, a ligand already lets go of much of its hold on the metal, so its binding includes that, and its first barriers aren't those of the whole molecule. Whether a search finds such a form is partly chance, and can make similar precursors' binding differ by over 2 eV. The precursor's carbon has no sink in the model's main runs, so any that stays shuts the face, and limits the growth by assumption. A lack of deposition by the precursor alone, or a window's upper end, is therefore no sign that it's stable. In the other limit, if its carbon can also become graphite with no barrier, which may be too easy, the precursor alone first goes on depositing at 325 °C in rev-vdW-DF2. Only bare C atoms and chains become graphite, so any other fragments can jam the face, and delay that by over 100 K.", "rev-vdW-DF2": 323.0, "r²SCAN+rVV10": 323.0, "optB88-vdW": 323.0, "RPBE": 348.0}], "agreement": {"margin": 25.0, "all methods but RPBE": {"on_each_member's_sign": {"agree": 3, "disagree": 0}, "on_each_pair's_order": {"agree": 0, "disagree": 0, "too_close_to_tell": 3}}, "all methods": {"on_each_member's_sign": {"agree": 3, "disagree": 0}, "on_each_pair's_order": {"agree": 0, "disagree": 0, "too_close_to_tell": 3}}, "r²SCAN+rVV10 against rev-vdW-DF2": {"on_each_member's_sign": {"agree": 3, "disagree": 0}, "on_each_pair's_order": {"agree": 0, "disagree": 0, "too_close_to_tell": 3}, "mean_difference": 0.0, "mean_absolute_difference_as_percent_of_the_mean_size": 0.0, "mean_absolute_difference_in_changes_between_members_as_percent_of_their_mean_size": null}, "optB88-vdW against rev-vdW-DF2": {"on_each_member's_sign": {"agree": 3, "disagree": 0}, "on_each_pair's_order": {"agree": 0, "disagree": 0, "too_close_to_tell": 3}, "mean_difference": 0.0, "mean_absolute_difference_as_percent_of_the_mean_size": 0.0, "mean_absolute_difference_in_changes_between_members_as_percent_of_their_mean_size": null}, "RPBE against rev-vdW-DF2": {"on_each_member's_sign": {"agree": 3, "disagree": 0}, "on_each_pair's_order": {"agree": 0, "disagree": 0, "too_close_to_tell": 3}, "mean_difference": 8.33, "mean_absolute_difference_as_percent_of_the_mean_size": 2.6, "mean_absolute_difference_in_changes_between_members_as_percent_of_their_mean_size": null}}}, {"quantity": "the lowest temperature at which the precursor by itself goes on depositing if its carbon can also become graphite with no barrier, in K", "methods_and_checks": ["Our own mean-field simulations of thermal ALD on one face of the film, every 25 °C from 50 to 650 °C, with rate constants from plane-wave DFT: rev-vdW-DF2's structures and vibrations, and each functional's single points. Doses are 10 Pa of the precursor for 2 s and 100 Pa of each co-reactant for 10 s. optB88-vdW is close kin to rev-vdW-DF2, and RPBE has no dispersion, which can give a molecule a false barrier to landing. The model has only the film's own surface and buries free carbon only where a quantity says so, so it can miss the decomposition that ends a real window. It assumes that by-products never return, so that an uphill cycle can run, that a dose of Si or B limits itself, and that just one layer of a compound film can react in a cycle, and mixes freely. It also assumes that H and a co-reactant's own species don't crowd the precursor's, though in DFT's layers they do. Many windows rest on that, so a note gives rev-vdW-DF2's value with shared crowding where it differs. Each cycle has its own list of steps, whose choice can change a carbon-bearing precursor's growth hundreds of times, and decide whether there is any. A full layer can jam, since a step's products need their whole size in it, which can give a false lack of growth. Growth can be very sensitive to those sizes: making one residue 7% smaller cut one cycle's a hundredfold, and giving fragments that differ only in H their own sizes, in place of one, moved some onsets by over 200 K, in several functionals alike. Growth counts as the film's where it's near its composition, the precursor doesn't go on depositing with its residues, and no one foreign solid stays favoured, with over one atom a nm² of its foreign elements on the face, through all the doses (in unlimited growth, the precursor's) of the last cycle, or of most of the last ones where they swing. One usually is after some dose, so a real film may be impure. Growth doesn't count as self-limited where a longer dose of the precursor, or of a co-reactant with Al or Zn, was found to raise the deposit steeply, to several layers. All four functionals put every checked deposition from a halide, a carbonyl or RuO4 too far uphill, by about half of its enthalpy's mean size, so a lack of growth, or etching, may be false even where they agree. This model missed our pass mark against published processes (70% of each outcome right, and temperatures within 50 K, better than guessing their median and 75% in order). So did an earlier version, whose cases guided its changes. It ran at its own doses, on flat faces, and is fitted to no case, but wasn't built blind to any. Growth counted, self-limited or not, at any temperature that the paper tried, unless one foreign solid stayed favoured. The figures are rev-vdW-DF2's. Its new cases are too few for a pass. Of 6 processes that grew the metal, it grew it in 3, but all of those are just old cases with one more dose. In 6 that grew an oxide or a nitride, it grew no metal, but nothing else either. For 7 precursors, its temperatures of decomposition were a mean 219 K from the published ones (42% of the absolute temperature; +162 K with its sign), or 120 K (23%; +40 K) if their carbon can become graphite, against 85 K for guessing their median. Many of the published ones are only upper bounds, and one is disputed. On the old cases, which are no test of the changes, it grew the metal in 19 of the 24 that did (RPBE in 4, and rev-vdW-DF2 in 2 if every adsorbate crowds every other), and wrongly in 3 of the 11 that didn't. It was off by 78 K (16%; +58 K) in 18 lowest reported temperatures of growth, against 47 K for guessing, and by 267 K (50%; +255 K) in 8 of decomposition, or 126 K (24%; +37 K) with graphite, against 86 K. Temperatures outside 50 to 650 °C count as those ends, and without graphite 9 of the 15 precursors didn't decompose below 650 °C. Most of the processes that grew the metal burn the ligands of Ru, Rh or Ir, and none confirms the model's growth from a chloride, or of a silicide or an aluminide. The model also missed our pass mark on published processes for Co, Cu, Ni, Pt, W and four nitrides, with no silicide or aluminide among them. They were listed beforehand, but the model was then changed after runs on closely related cycles, and a few weren't calculated. In rev-vdW-DF2 it grew the metal in 13 of 15 that did (7 if every adsorbate crowds every other, and 4 in RPBE), though two of those were only a Cu precursor's own decomposition. The count stayed at 13 until more of nitrogen's steps were added, which made it 14, but that came after these results had been seen, so the gain is no test. It grew the metal in just 2 of 12 more that had been set aside as poorer tests. It grew a conducting nitride in 2 of 10 that did, and only from 450 °C. Of 28 that gave an oxide, another nitride or nothing, it wrongly grew the conductor in 11 (4 with that crowding), and nothing in 14. With O₂ or O₃ as the only co-reactant, all 12 processes of Co, Cu, Ni and W really gave oxides, but it gave the metal in 7. It was off by a mean 122 K (23% of the absolute temperature; +89 K with its sign) in 11 lowest reported temperatures of growth, most of all on the nitrides, against 79 K for guessing their median. In 11 temperatures of decomposition, many only bounds and none on Cu or Ni, it was off by 264 K (51%; +264 K), or 135 K (26%; +84 K) with graphite, against 66 K. Those figures count as 650 °C the 2 that didn't grow below that, and the 7 that didn't decompose (1 with graphite)."], "members": [{"member": "Rh(100)", "note": "As the precursor lands, a ligand already lets go of much of its hold on the metal, so its binding includes that, and its first barriers aren't those of the whole molecule. Whether a search finds such a form is partly chance, and can make similar precursors' binding differ by over 2 eV. The precursor's carbon has no sink in the model's main runs, so any that stays shuts the face, and limits the growth by assumption. A lack of deposition by the precursor alone, or a window's upper end, is therefore no sign that it's stable. In the other limit, if its carbon can also become graphite with no barrier, which may be too easy, the precursor alone first goes on depositing at 275 °C in rev-vdW-DF2. Only bare C atoms and chains become graphite, so any other fragments can jam the face, and delay that by over 100 K.", "rev-vdW-DF2": 548.0, "r²SCAN+rVV10": 623.0, "optB88-vdW": 473.0, "RPBE": 473.0}, {"member": "Rh(111)", "note": "As the precursor lands, a ligand already lets go of much of its hold on the metal, so its binding includes that, and its first barriers aren't those of the whole molecule. Whether a search finds such a form is partly chance, and can make similar precursors' binding differ by over 2 eV. The precursor's carbon has no sink in the model's main runs, so any that stays shuts the face, and limits the growth by assumption. A lack of deposition by the precursor alone, or a window's upper end, is therefore no sign that it's stable. In the other limit, if its carbon can also become graphite with no barrier, which may be too easy, the precursor alone first goes on depositing at 450 °C in rev-vdW-DF2. Only bare C atoms and chains become graphite, so any other fragments can jam the face, and delay that by over 100 K.", "rev-vdW-DF2": 723.0, "r²SCAN+rVV10": 773.0, "optB88-vdW": 723.0, "RPBE": 648.0}, {"member": "Rh(211)", "note": "With shared crowding, 473 K. In the model all sites are alike, and each fragment and top has the best place that was found, so on this face every site can act as the step's edge, and the terraces have no paths of their own. As the precursor lands, a ligand already lets go of much of its hold on the metal, so its binding includes that, and its first barriers aren't those of the whole molecule. Whether a search finds such a form is partly chance, and can make similar precursors' binding differ by over 2 eV. The precursor's carbon has no sink in the model's main runs, so any that stays shuts the face, and limits the growth by assumption. A lack of deposition by the precursor alone, or a window's upper end, is therefore no sign that it's stable. In the other limit, if its carbon can also become graphite with no barrier, which may be too easy, the precursor alone first goes on depositing at 325 °C in rev-vdW-DF2. Only bare C atoms and chains become graphite, so any other fragments can jam the face, and delay that by over 100 K.", "rev-vdW-DF2": 598.0, "r²SCAN+rVV10": 648.0, "optB88-vdW": 623.0, "RPBE": 523.0}], "agreement": {"margin": 25.0, "all methods but RPBE": {"on_each_member's_sign": {"agree": 3, "disagree": 0}, "on_each_pair's_order": {"agree": 2, "disagree": 0, "too_close_to_tell": 1}}, "all methods": {"on_each_member's_sign": {"agree": 3, "disagree": 0}, "on_each_pair's_order": {"agree": 2, "disagree": 0, "too_close_to_tell": 1}}, "r²SCAN+rVV10 against rev-vdW-DF2": {"on_each_member's_sign": {"agree": 3, "disagree": 0}, "on_each_pair's_order": {"agree": 2, "disagree": 0, "too_close_to_tell": 1}, "mean_difference": 58.3, "mean_absolute_difference_as_percent_of_the_mean_size": 9.4, "mean_absolute_difference_in_changes_between_members_as_percent_of_their_mean_size": 14.3}, "optB88-vdW against rev-vdW-DF2": {"on_each_member's_sign": {"agree": 3, "disagree": 0}, "on_each_pair's_order": {"agree": 3, "disagree": 0}, "mean_difference": -16.7, "mean_absolute_difference_as_percent_of_the_mean_size": 5.4, "mean_absolute_difference_in_changes_between_members_as_percent_of_their_mean_size": 57.1}, "RPBE against rev-vdW-DF2": {"on_each_member's_sign": {"agree": 3, "disagree": 0}, "on_each_pair's_order": {"agree": 3, "disagree": 0}, "mean_difference": -75.0, "mean_absolute_difference_as_percent_of_the_mean_size": 12.0, "mean_absolute_difference_in_changes_between_members_as_percent_of_their_mean_size": 0.0}}}, {"quantity": "the width of the film's window of self-limited growth up to 400 °C, in K (25 for each temperature in it)", "methods_and_checks": ["Our own mean-field simulations of thermal ALD on one face of the film, every 25 °C from 50 to 650 °C, with rate constants from plane-wave DFT: rev-vdW-DF2's structures and vibrations, and each functional's single points. Doses are 10 Pa of the precursor for 2 s and 100 Pa of each co-reactant for 10 s. optB88-vdW is close kin to rev-vdW-DF2, and RPBE has no dispersion, which can give a molecule a false barrier to landing. The model has only the film's own surface and buries free carbon only where a quantity says so, so it can miss the decomposition that ends a real window. It assumes that by-products never return, so that an uphill cycle can run, that a dose of Si or B limits itself, and that just one layer of a compound film can react in a cycle, and mixes freely. It also assumes that H and a co-reactant's own species don't crowd the precursor's, though in DFT's layers they do. Many windows rest on that, so a note gives rev-vdW-DF2's value with shared crowding where it differs. Each cycle has its own list of steps, whose choice can change a carbon-bearing precursor's growth hundreds of times, and decide whether there is any. A full layer can jam, since a step's products need their whole size in it, which can give a false lack of growth. Growth can be very sensitive to those sizes: making one residue 7% smaller cut one cycle's a hundredfold, and giving fragments that differ only in H their own sizes, in place of one, moved some onsets by over 200 K, in several functionals alike. Growth counts as the film's where it's near its composition, the precursor doesn't go on depositing with its residues, and no one foreign solid stays favoured, with over one atom a nm² of its foreign elements on the face, through all the doses (in unlimited growth, the precursor's) of the last cycle, or of most of the last ones where they swing. One usually is after some dose, so a real film may be impure. Growth doesn't count as self-limited where a longer dose of the precursor, or of a co-reactant with Al or Zn, was found to raise the deposit steeply, to several layers. All four functionals put every checked deposition from a halide, a carbonyl or RuO4 too far uphill, by about half of its enthalpy's mean size, so a lack of growth, or etching, may be false even where they agree. This model missed our pass mark against published processes (70% of each outcome right, and temperatures within 50 K, better than guessing their median and 75% in order). So did an earlier version, whose cases guided its changes. It ran at its own doses, on flat faces, and is fitted to no case, but wasn't built blind to any. Growth counted, self-limited or not, at any temperature that the paper tried, unless one foreign solid stayed favoured. The figures are rev-vdW-DF2's. Its new cases are too few for a pass. Of 6 processes that grew the metal, it grew it in 3, but all of those are just old cases with one more dose. In 6 that grew an oxide or a nitride, it grew no metal, but nothing else either. For 7 precursors, its temperatures of decomposition were a mean 219 K from the published ones (42% of the absolute temperature; +162 K with its sign), or 120 K (23%; +40 K) if their carbon can become graphite, against 85 K for guessing their median. Many of the published ones are only upper bounds, and one is disputed. On the old cases, which are no test of the changes, it grew the metal in 19 of the 24 that did (RPBE in 4, and rev-vdW-DF2 in 2 if every adsorbate crowds every other), and wrongly in 3 of the 11 that didn't. It was off by 78 K (16%; +58 K) in 18 lowest reported temperatures of growth, against 47 K for guessing, and by 267 K (50%; +255 K) in 8 of decomposition, or 126 K (24%; +37 K) with graphite, against 86 K. Temperatures outside 50 to 650 °C count as those ends, and without graphite 9 of the 15 precursors didn't decompose below 650 °C. Most of the processes that grew the metal burn the ligands of Ru, Rh or Ir, and none confirms the model's growth from a chloride, or of a silicide or an aluminide. The model also missed our pass mark on published processes for Co, Cu, Ni, Pt, W and four nitrides, with no silicide or aluminide among them. They were listed beforehand, but the model was then changed after runs on closely related cycles, and a few weren't calculated. In rev-vdW-DF2 it grew the metal in 13 of 15 that did (7 if every adsorbate crowds every other, and 4 in RPBE), though two of those were only a Cu precursor's own decomposition. The count stayed at 13 until more of nitrogen's steps were added, which made it 14, but that came after these results had been seen, so the gain is no test. It grew the metal in just 2 of 12 more that had been set aside as poorer tests. It grew a conducting nitride in 2 of 10 that did, and only from 450 °C. Of 28 that gave an oxide, another nitride or nothing, it wrongly grew the conductor in 11 (4 with that crowding), and nothing in 14. With O₂ or O₃ as the only co-reactant, all 12 processes of Co, Cu, Ni and W really gave oxides, but it gave the metal in 7. It was off by a mean 122 K (23% of the absolute temperature; +89 K with its sign) in 11 lowest reported temperatures of growth, most of all on the nitrides, against 79 K for guessing their median. In 11 temperatures of decomposition, many only bounds and none on Cu or Ni, it was off by 264 K (51%; +264 K), or 135 K (26%; +84 K) with graphite, against 66 K. Those figures count as 650 °C the 2 that didn't grow below that, and the 7 that didn't decompose (1 with graphite)."], "members": [{"member": "Rh(100)", "note": "With shared crowding, 125 K. The precursor's own deposition leaves 100 K of rev-vdW-DF2's window if its carbon can also become graphite with no barrier. At 300 °C rev-vdW-DF2 favours solid C after Rh(CH2CHCHCH2)Cp, by 0.98 eV an atom; and RhO2 after O3, by 0.44 eV an atom. The model keeps such atoms on top, for another dose to remove, so a real film may be less pure, or that solid. As the precursor lands, a ligand already lets go of much of its hold on the metal, so its binding includes that, and its first barriers aren't those of the whole molecule. Whether a search finds such a form is partly chance, and can make similar precursors' binding differ by over 2 eV. The precursor's carbon has no sink in the model's main runs, so any that stays shuts the face, and limits the growth by assumption. A lack of deposition by the precursor alone, or a window's upper end, is therefore no sign that it's stable. In the other limit, if its carbon can also become graphite with no barrier, which may be too easy, the precursor alone first goes on depositing at 275 °C in rev-vdW-DF2. Only bare C atoms and chains become graphite, so any other fragments can jam the face, and delay that by over 100 K. RhO2 leaves as fast as its vapour pressure in the model allows at 350 to 450 °C in RPBE. That rate is an upper bound, and the pressure can be several powers of ten off, so any etching, onset or end of growth there is unsure. At 175 °C in rev-vdW-DF2 the cycles don't settle, but swing, and their mean is given. Such swings need the model's uniform layer, and may not be real. Up to 400 °C the film is etched as RhO2 in only some functionals (400 °C in RPBE), so that may be their error. At 400 °C that gas's vapour pressure is about 1e-16 Pa in rev-vdW-DF2, 1e-21 Pa in r²SCAN+rVV10, 1e-17 Pa in optB88-vdW and 1e-4 Pa in RPBE. Near or below the simulated amounts of O*, DFT's layers rebuild the face or react, so their saturation is unsure, and a real face may go on reacting.", "rev-vdW-DF2": 250.0, "r²SCAN+rVV10": 250.0, "optB88-vdW": 225.0, "RPBE": 225.0}, {"member": "Rh(111)", "note": "With shared crowding, 0 K. At 275 °C rev-vdW-DF2 favours solid C after Rh(CH2CHCHCH2)Cp, by 0.90 eV an atom; and RhO2 after O3, by 1.21 eV an atom. The model keeps such atoms on top, for another dose to remove, so a real film may be less pure, or that solid. As the precursor lands, a ligand already lets go of much of its hold on the metal, so its binding includes that, and its first barriers aren't those of the whole molecule. Whether a search finds such a form is partly chance, and can make similar precursors' binding differ by over 2 eV. The precursor's carbon has no sink in the model's main runs, so any that stays shuts the face, and limits the growth by assumption. A lack of deposition by the precursor alone, or a window's upper end, is therefore no sign that it's stable. In the other limit, if its carbon can also become graphite with no barrier, which may be too easy, the precursor alone first goes on depositing at 450 °C in rev-vdW-DF2. Only bare C atoms and chains become graphite, so any other fragments can jam the face, and delay that by over 100 K.", "rev-vdW-DF2": 300.0, "r²SCAN+rVV10": 250.0, "optB88-vdW": 225.0, "RPBE": 275.0}, {"member": "Rh(211)", "note": "With shared crowding, 50 K. The precursor's own deposition leaves 50 K of rev-vdW-DF2's window if its carbon can also become graphite with no barrier. At 350 °C rev-vdW-DF2 favours solid C after Rh(CH2CHCHCH2)Cp, by 0.60 eV an atom; and RhO2 after O3, by 0.93 eV an atom. The model keeps such atoms on top, for another dose to remove, so a real film may be less pure, or that solid. In the model all sites are alike, and each fragment and top has the best place that was found, so on this face every site can act as the step's edge, and the terraces have no paths of their own. As the precursor lands, a ligand already lets go of much of its hold on the metal, so its binding includes that, and its first barriers aren't those of the whole molecule. Whether a search finds such a form is partly chance, and can make similar precursors' binding differ by over 2 eV. The precursor's carbon has no sink in the model's main runs, so any that stays shuts the face, and limits the growth by assumption. A lack of deposition by the precursor alone, or a window's upper end, is therefore no sign that it's stable. In the other limit, if its carbon can also become graphite with no barrier, which may be too easy, the precursor alone first goes on depositing at 325 °C in rev-vdW-DF2. Only bare C atoms and chains become graphite, so any other fragments can jam the face, and delay that by over 100 K. RhO2 leaves as fast as its vapour pressure in the model allows at 375 to 650 °C in RPBE. That rate is an upper bound, and the pressure can be several powers of ten off, so any etching, onset or end of growth there is unsure. In rev-vdW-DF2 at 50 to 125 and 325 to 650 °C the cycles leave over 1.5 units of adsorbed oxide on each nm². It's crowded by its footprint, a rough rule on which the growth can depend strongly. Near or below the simulated amounts of O*, DFT's layers rebuild the face or react, so their saturation is unsure, and a real face may go on reacting.", "rev-vdW-DF2": 150.0, "r²SCAN+rVV10": 25.0, "optB88-vdW": 200.0, "RPBE": 175.0}], "agreement": {"margin": 25.0, "all methods but RPBE": {"on_each_member's_sign": {"agree": 2, "disagree": 0, "too_close_to_tell": 1}, "on_each_pair's_order": {"agree": 0, "disagree": 0, "too_close_to_tell": 3}}, "all methods": {"on_each_member's_sign": {"agree": 2, "disagree": 0, "too_close_to_tell": 1}, "on_each_pair's_order": {"agree": 0, "disagree": 0, "too_close_to_tell": 3}}, "r²SCAN+rVV10 against rev-vdW-DF2": {"on_each_member's_sign": {"agree": 2, "disagree": 0, "too_close_to_tell": 1}, "on_each_pair's_order": {"agree": 2, "disagree": 0, "too_close_to_tell": 1}, "mean_difference": -58.3, "mean_absolute_difference_as_percent_of_the_mean_size": 25.0, "mean_absolute_difference_in_changes_between_members_as_percent_of_their_mean_size": 83.3}, "optB88-vdW against rev-vdW-DF2": {"on_each_member's_sign": {"agree": 3, "disagree": 0}, "on_each_pair's_order": {"agree": 0, "disagree": 0, "too_close_to_tell": 3}, "mean_difference": -16.7, "mean_absolute_difference_as_percent_of_the_mean_size": 21.4, "mean_absolute_difference_in_changes_between_members_as_percent_of_their_mean_size": 83.3}, "RPBE against rev-vdW-DF2": {"on_each_member's_sign": {"agree": 3, "disagree": 0}, "on_each_pair's_order": {"agree": 3, "disagree": 0}, "mean_difference": -8.33, "mean_absolute_difference_as_percent_of_the_mean_size": 10.7, "mean_absolute_difference_in_changes_between_members_as_percent_of_their_mean_size": 33.3}}}]}